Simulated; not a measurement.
{"material": "Fm-3m MgO(100) on F-43m ErNiSb(100)", "family": "junctions of semiconductors and insulators", "design": {"substrate": "ErNiSb", "film": "MgO", "fit": 1}, "method": "One abrupt interface between two stoichiometric slabs in vacuum, at 0 K, with the film strained to the substrate. Indices are on the axes of each space group's standard setting. Each crystal was relaxed beforehand in r²SCAN+rVV10 in VASP. The learned potential PET-MAD ranked its faces and endings, and with D3 chose the arrangement, and but for magnetic metals and some other magnets set the film's thinning and inner displacements and each slab's far face, which DFT holds as they are. r²SCAN+rVV10 in our DFT code (PAW, 480 eV, dipole correction) relaxed up to 6 Å on each side of the interface, and the same atoms of each slab alone, for up to three pairs of endings. The values are those of the pair with the highest work of separation less the cost of its two cuts, which is the potential's less what the bare slabs gain in DFT. Band edges are those of the unstrained bulk crystals in HSE06, plus any spin–orbit shift from r²SCAN in VASP, lined up by the atoms' potentials in each slab's middle, and followed to the interface along any field there.", "check_against_measurements": {"summary": "The valence offsets were compared with published measurements on 103 pairs, whatever face was measured, and the conduction offsets on 40, many of them derived from measured gaps. They were 0.91 and 0.93 eV off (root mean square). Half of the valence offsets were within 0.38 eV, but 19 missed by over 1 eV, and the worst by 3.9 eV. Sorted afterwards, those with a face that is said to be made neutral by a partly filled plane, or with a warning of a field, did no better than predicting no change, and those with a gap of over 6 eV were about 1.2 eV off. The work and the dipole are unchecked. About a fifth of the library was added after this comparison: most of its magnets, ordered alloys and semimetals, every crystal of over 24 atoms, and those with Pr, Nd or a noble gas.", "properties": {"valence offset": {"bar": "missed, with a mean error in a change of 0.92 eV, against a bar of 0.35 and 1.76 for predicting no change", "least_change_taken_as_resolved": "0.95 eV"}, "conduction offset": {"bar": "missed, with a mean error in a change of 0.70 eV, against a bar of 0.35 and 1.42 for predicting no change", "least_change_taken_as_resolved": "0.95 eV"}}}, "known_limit": "Where our DFT code holds a lanthanide's 4f shell in the core, it uses pslibrary's PAW files with an added f projector. That projector was set by agreement with VASP, so a repeat in VASP isn't wholly independent. Our DFT code often warns that a k-mesh, which is shifted off Γ, lacks the crystal's symmetry. For 107 bulk crystals with that warning, the HSE06 gaps were within 0.1 eV of VASP's. Its effect on the slabs is untested.", "warnings": ["The 4f electrons of Er are held in the core, as for a trivalent atom, by pslibrary's PAW files with an added f projector that was set by agreement with VASP.", "Nothing tests how far the two crystals would react in time, or whether this interface could be grown. Other faces, endings or oxygen contents can give very different values."], "caution": "Some of these results are doubtful; see the notes after them.", "substrate": {"formula": "ErNiSb", "space_group": "F-43m", "lattice_lengths_A": [6.252, 6.252, 6.252], "face": "(100)", "cells_in_the_ending": 2, "outer_planes_before_relaxing": "Ni, Er₂Sb₂ at 1.6 Å", "on_the_relaxed_bare_face": "each element's outermost atom lies at a depth of 0.0 Å for Ni, 1.1 Å for Sb and 1.2 Å for Er", "hse06_gap_eV": 0.4, "r2scan_rvv10_gap_without_spin_orbit_coupling_eV": 0.38, "spin_orbit_coupling_included": true, "bare_ionisation_energy_eV": 3.87, "bare_electron_affinity_eV": 3.47}, "film": {"formula": "MgO", "space_group": "Fm-3m", "lattice_lengths_A": [4.185, 4.185, 4.185], "face": "(100)", "cells_in_the_ending": 1, "outer_planes_before_relaxing": "MgO, MgO at 2.1 Å", "on_the_relaxed_bare_face": "each element's outermost atom lies at a depth of 0.0 Å for O and 0.0 Å for Mg", "note": "The lattice lengths are the unstrained crystal's, and the bare levels the strained film's.", "hse06_gap_eV": 6.69, "r2scan_rvv10_gap_without_spin_orbit_coupling_eV": 5.78, "spin_orbit_coupling_included": false, "bare_ionisation_energy_eV": 6.28, "bare_electron_affinity_eV": -0.41}, "fit": "9 cells of MgO(100) on 4 of ErNiSb(100), with [01-1] along [01-1], in 78.2 Å² and 258 atoms; the film is strained by −0.4% and −0.4% in the plane and +0.5% along its normal", "values": {"valence_offset_eV": -3.79, "conduction_offset_eV": 2.51, "work_of_separation_J_per_m2": 0.81, "shortest_distance_across_A": 2.0, "interface_dipole_eV": -1.38, "alignment": "straddling (type I), with the lower conduction edge in ErNiSb and the higher valence edge in ErNiSb"}, "standard_errors": {}, "definitions": {"valence_offset_eV": "The film's valence edge less the substrate's.", "conduction_offset_eV": "The film's conduction edge less the substrate's.", "work_of_separation_J_per_m2": "The energy to part the interface into two relaxed slabs, with the film still strained.", "shortest_distance_across_A": "The shortest distance between an atom of the substrate and one of the film.", "interface_dipole_eV": "How far joining raises the film's levels against the substrate's, from where a common vacuum level puts them."}, "search": ["the learned potential PET-MAD, with D3's dispersion, relaxed 32 placings, and has a work of separation of 0.84 J/m² for this one", "ErNiSb(100) is made neutral by a partly filled outer plane, and ends, before relaxing and in 2 cells of its face, in Ni, Er₂Sb₂ at 1.6 Å", "MgO ends, before relaxing and in one cell of its face, in MgO, MgO at 2.1 Å", "the potential has no spin, and was given Y in place of Er"], "other_endings": [], "bonding": "shortest distance across 2.00 Å (O–Ni, the film's atom first); contacts within 1.17 times their covalent radii and 0.7 Å of both atoms' shortest: O–Ni 2.6 per nm² at 2.00 Å, Mg–Ni 2.6 per nm² at 2.52 Å, O–Er 2.6 per nm² at 2.95–2.96 Å, Mg–Er 5.1 per nm² at 3.54–3.56 Å", "structure": {"cell_A": [[0.0, 8.841, 0.0], [-8.841, 0.0, 0.0], [0.0, 0.0, 57.6]], "symbols": "Ni Er Sb Er Sb Ni Ni Er Sb Er Sb Ni Ni Er Sb Er Sb Ni Ni Er Sb Er Sb Ni Ni Er Sb Er Sb Ni Ni Er Sb Er Sb Ni Ni Er Sb Er Sb Ni Ni Er Sb Er Sb Ni Ni Er Sb Er Sb Ni Ni Er Sb Er Sb Ni Ni Er Sb Er Sb Ni Ni Er Sb Er Sb Ni Ni Er Sb Er Sb Ni Ni Er Sb Er Sb Ni Ni Er Sb Er Sb Ni Ni Er Sb Er Sb Ni Mg O Mg O Mg O Mg O Mg O Mg O Mg O Mg O Mg O Mg O Mg O Mg O Mg O Mg O Mg O Mg O Mg O Mg O Mg O Mg O Mg O Mg O Mg O Mg O Mg O Mg O Mg O Mg O Mg O Mg O Mg O Mg O Mg O Mg O Mg O Mg O Mg O Mg O Mg O Mg O Mg O Mg O Mg O Mg O Mg O Mg O Mg O Mg O Mg O Mg O Mg O Mg O Mg O Mg O Mg O Mg O Mg O Mg O Mg O Mg O Mg O Mg O Mg O Mg O Mg O Mg O Mg O Mg O Mg O Mg O Mg O Mg O Mg O Mg O Mg O Mg O Mg O Mg O Mg O Mg O Mg O", "substrate_atoms": 96, "positions_from_the_learned_potential_A": [[-8.84, 6.63, 7.14], [-2.3, 6.63, 8.35], [-0.0, 4.43, 8.32], [-2.13, 2.21, 8.35], [-0.0, 8.83, 8.32], [-2.21, 4.42, 9.94], [-6.63, 4.42, 9.94], [-4.42, 4.41, 11.51], [-2.2, 2.21, 11.5], [-0.0, 4.43, 11.51], [-2.22, 6.63, 11.5], [-0.0, 6.63, 13.09], [0.0, 2.21, 13.09], [-6.63, 2.21, 14.65], [-0.0, 4.42, 14.65], [-2.21, 2.21, 14.65], [-8.84, 0.0, 14.65], [-2.21, 4.42, 16.22], [-6.63, 4.42, 16.22], [-0.0, 0.0, 17.78], [-2.21, 2.21, 17.78], [0.0, 4.42, 17.78], [-6.63, 2.21, 17.78], [-0.0, 6.63, 19.34], [0.0, 2.21, 19.34], [-2.21, 6.63, 20.91], [-8.84, 4.42, 20.91], [-2.21, 2.21, 20.91], [-4.42, 4.42, 20.91], [-2.21, 4.42, 22.47], [-6.63, 4.42, 22.47], [-0.0, 0.0, 24.03], [-2.21, 2.21, 24.03], [0.0, 4.42, 24.03], [-6.63, 2.21, 24.03], [-8.84, 6.63, 25.59], [-8.84, 2.21, 25.59], [-6.64, 2.22, 27.21], [-8.84, 4.43, 27.23], [-6.63, 6.61, 27.22], [-0.0, 8.83, 27.14], [-2.21, 4.42, 28.77], [-6.63, 4.42, 28.88], [-8.84, 8.66, 30.23], [-2.21, 2.21, 30.25], [-0.04, 4.46, 30.48], [-2.22, 6.62, 30.25], [-0.19, 1.88, 31.67], [-4.42, 2.21, 7.14], [-6.72, 2.21, 8.35], [-4.42, 0.01, 8.32], [-6.55, 6.63, 8.35], [-4.42, 4.41, 8.32], [-6.63, 0.0, 9.94], [-2.21, 0.0, 9.94], [-0.0, 8.84, 11.51], [-6.63, 6.63, 11.5], [-4.42, 0.01, 11.51], [-6.64, 2.21, 11.5], [-4.42, 2.21, 13.09], [-4.42, 6.63, 13.09], [-2.21, 6.63, 14.65], [-4.42, 0.0, 14.65], [-6.63, 6.63, 14.65], [-4.42, 4.42, 14.65], [-6.63, 0.0, 16.22], [-2.21, 0.0, 16.22], [-4.42, 4.42, 17.78], [-6.63, 6.63, 17.78], [-4.42, 0.0, 17.78], [-2.21, 6.63, 17.78], [-4.42, 2.21, 19.34], [-4.42, 6.63, 19.34], [-6.63, 2.21, 20.91], [-4.42, 0.0, 20.91], [-6.63, 6.63, 20.91], [-8.84, 0.0, 20.91], [-6.63, 0.0, 22.47], [-2.21, 0.0, 22.47], [-4.42, 4.42, 24.03], [-6.63, 6.63, 24.03], [-4.42, 0.0, 24.03], [-2.21, 6.63, 24.03], [-4.42, 2.21, 25.59], [-4.42, 6.63, 25.59], [-2.22, 6.61, 27.15], [-4.43, 0.0, 27.14], [-2.21, 2.22, 27.14], [-4.43, 4.41, 27.23], [-6.63, 0.0, 28.74], [-2.21, 8.84, 28.66], [-4.39, 4.37, 30.48], [-6.53, 6.62, 30.46], [-4.43, 0.17, 30.23], [-6.74, 2.21, 30.46], [-4.24, 6.94, 31.67], [-2.22, 5.89, 50.44], [-0.74, 7.36, 50.46], [-0.74, 7.36, 48.35], [-2.22, 5.88, 48.33], [-8.11, 8.83, 46.25], [-0.74, 7.36, 46.23], [-0.74, 7.36, 44.15], [-2.22, 8.83, 44.15], [-2.22, 5.89, 42.05], [-0.74, 7.36, 42.05], [-0.74, 7.36, 39.94], [-8.11, 5.89, 39.94], [-2.22, 5.88, 37.83], [-0.75, 7.36, 37.85], [-0.76, 7.36, 35.73], [-2.23, 5.88, 35.69], [-2.2, 5.89, 33.47], [-0.74, 7.4, 33.64], [-2.22, 8.83, 50.44], [-0.74, 1.46, 50.46], [-0.74, 1.46, 48.35], [-2.22, 8.83, 48.33], [-8.11, 2.94, 46.25], [-0.74, 1.46, 46.23], [-0.74, 1.46, 44.15], [-2.22, 2.94, 44.15], [-2.22, 8.83, 42.05], [-0.74, 1.46, 42.05], [-0.74, 1.46, 39.94], [-8.11, 8.83, 39.94], [-2.22, 8.83, 37.84], [-0.75, 1.47, 37.85], [-0.75, 1.48, 35.74], [-2.22, 8.83, 35.73], [-2.22, 8.83, 33.58], [-0.71, 1.48, 33.6], [-2.22, 2.94, 50.44], [-0.74, 4.41, 50.46], [-0.74, 4.41, 48.35], [-2.22, 2.94, 48.33], [-8.11, 5.88, 46.25], [-0.74, 4.41, 46.23], [-0.74, 4.41, 44.15], [-2.22, 5.89, 44.15], [-2.22, 2.94, 42.05], [-0.74, 4.41, 42.05], [-0.74, 4.41, 39.94], [-8.11, 2.94, 39.94], [-2.22, 2.94, 37.83], [-0.75, 4.41, 37.85], [-0.76, 4.42, 35.71], [-2.21, 2.95, 35.69], [-2.23, 2.93, 33.47], [-0.7, 4.44, 33.48], [-8.11, 5.89, 50.44], [-6.64, 7.36, 50.46], [-6.64, 7.36, 48.35], [-8.11, 5.88, 48.33], [-5.16, 8.83, 46.25], [-6.64, 7.36, 46.23], [-6.64, 7.36, 44.15], [-8.11, 8.83, 44.15], [-8.11, 5.89, 42.05], [-6.64, 7.36, 42.05], [-6.64, 7.36, 39.94], [-5.16, 5.89, 39.94], [-8.12, 5.88, 37.84], [-6.64, 7.36, 37.86], [-6.65, 7.36, 35.8], [-8.13, 5.88, 35.77], [-8.09, 5.94, 33.63], [-6.66, 7.38, 33.79], [-8.11, 8.83, 50.44], [-6.64, 1.46, 50.46], [-6.64, 1.46, 48.35], [-8.11, 8.83, 48.33], [-5.16, 2.94, 46.25], [-6.64, 1.46, 46.23], [-6.64, 1.46, 44.15], [-8.11, 2.94, 44.15], [-8.11, 8.83, 42.05], [-6.64, 1.46, 42.05], [-6.64, 1.46, 39.94], [-5.16, 8.83, 39.94], [-8.12, 8.83, 37.85], [-6.64, 1.47, 37.86], [-6.63, 1.46, 35.8], [-8.13, 0.01, 35.8], [-8.07, 0.0, 33.7], [-6.62, 1.45, 33.79], [-8.11, 2.94, 50.44], [-6.64, 4.41, 50.46], [-6.64, 4.41, 48.35], [-8.11, 2.94, 48.33], [-5.16, 5.88, 46.25], [-6.64, 4.41, 46.23], [-6.64, 4.41, 44.15], [-8.11, 5.89, 44.15], [-8.11, 2.94, 42.05], [-6.64, 4.41, 42.05], [-6.64, 4.41, 39.94], [-5.16, 2.94, 39.94], [-8.12, 2.94, 37.84], [-6.64, 4.41, 37.86], [-6.64, 4.41, 35.77], [-8.13, 2.95, 35.76], [-8.02, 2.97, 33.69], [-6.64, 4.41, 33.7], [-5.17, 5.89, 50.44], [-3.69, 7.36, 50.46], [-3.69, 7.36, 48.35], [-5.17, 5.88, 48.33], [-2.22, 8.83, 46.25], [-3.69, 7.36, 46.23], [-3.69, 7.36, 44.15], [-5.16, 8.83, 44.15], [-5.16, 5.89, 42.05], [-3.69, 7.36, 42.05], [-3.69, 7.36, 39.94], [-2.22, 5.89, 39.94], [-5.16, 5.88, 37.84], [-3.68, 7.35, 37.85], [-3.69, 7.35, 35.74], [-5.15, 5.87, 35.76], [-5.26, 5.86, 33.69], [-3.73, 7.35, 33.61], [-5.17, 8.83, 50.44], [-3.69, 1.46, 50.46], [-3.69, 1.46, 48.35], [-5.17, 8.83, 48.33], [-2.22, 2.94, 46.25], [-3.69, 1.46, 46.23], [-3.69, 1.46, 44.15], [-5.16, 2.94, 44.15], [-5.16, 8.83, 42.05], [-3.69, 1.46, 42.05], [-3.69, 1.46, 39.94], [-2.22, 8.83, 39.94], [-5.15, 8.83, 37.85], [-3.68, 1.47, 37.85], [-3.68, 1.46, 35.73], [-5.14, 8.82, 35.8], [-5.21, 8.82, 33.7], [-3.7, 1.42, 33.64], [-5.17, 2.94, 50.44], [-3.69, 4.41, 50.46], [-3.69, 4.41, 48.35], [-5.17, 2.94, 48.33], [-2.22, 5.88, 46.25], [-3.69, 4.41, 46.23], [-3.69, 4.41, 44.15], [-5.16, 5.89, 44.15], [-5.16, 2.94, 42.05], [-3.69, 4.41, 42.05], [-3.69, 4.41, 39.94], [-2.22, 2.94, 39.94], [-5.15, 2.94, 37.84], [-3.68, 4.41, 37.85], [-3.68, 4.4, 35.71], [-5.14, 2.94, 35.76], [-5.19, 2.88, 33.63], [-3.73, 4.38, 33.47]], "relaxed_positions_A": [[-8.84, 6.63, 7.14], [-2.3, 6.63, 8.35], [-0.0, 4.43, 8.32], [-2.13, 2.21, 8.35], [-0.0, 8.83, 8.32], [-2.21, 4.42, 9.94], [-6.63, 4.42, 9.94], [-4.42, 4.41, 11.51], [-2.2, 2.21, 11.5], [-0.0, 4.43, 11.51], [-2.22, 6.63, 11.5], [0.0, 6.63, 13.09], [0.0, 2.21, 13.09], [-6.63, 2.21, 14.65], [0.0, 4.42, 14.65], [-2.21, 2.21, 14.65], [-8.84, 0.0, 14.65], [-2.21, 4.42, 16.22], [-6.63, 4.42, 16.22], [0.0, 0.0, 17.78], [-2.21, 2.21, 17.78], [0.0, 4.42, 17.78], [-6.63, 2.21, 17.78], [0.0, 6.63, 19.34], [0.0, 2.21, 19.34], [-2.21, 6.63, 20.91], [-8.84, 4.42, 20.91], [-2.21, 2.21, 20.91], [-4.42, 4.42, 20.91], [-2.21, 4.42, 22.47], [-6.63, 4.42, 22.47], [0.0, 0.0, 24.03], [-2.21, 2.21, 24.03], [0.0, 4.42, 24.03], [-6.63, 2.21, 24.03], [-8.84, 6.63, 25.59], [-8.84, 2.21, 25.59], [-6.64, 2.23, 27.19], [-8.84, 4.43, 27.22], [-6.62, 6.61, 27.19], [0.0, 8.83, 27.13], [-2.21, 4.42, 28.71], [-6.63, 4.42, 28.83], [-8.83, 8.7, 30.2], [-2.25, 2.21, 30.19], [-0.05, 4.43, 30.44], [-2.18, 6.63, 30.19], [-0.23, 1.88, 31.62], [-4.42, 2.21, 7.14], [-6.72, 2.21, 8.35], [-4.42, 0.01, 8.32], [-6.55, 6.63, 8.35], [-4.42, 4.41, 8.32], [-6.63, 0.0, 9.94], [-2.21, 0.0, 9.94], [-0.0, 8.84, 11.51], [-6.63, 6.63, 11.5], [-4.42, 0.01, 11.51], [-6.64, 2.21, 11.5], [-4.42, 2.21, 13.09], [-4.42, 6.63, 13.09], [-2.21, 6.63, 14.65], [-4.42, 0.0, 14.65], [-6.63, 6.63, 14.65], [-4.42, 4.42, 14.65], [-6.63, 0.0, 16.22], [-2.21, 0.0, 16.22], [-4.42, 4.42, 17.78], [-6.63, 6.63, 17.78], [-4.42, 0.0, 17.78], [-2.21, 6.63, 17.78], [-4.42, 2.21, 19.34], [-4.42, 6.63, 19.34], [-6.63, 2.21, 20.91], [-4.42, 0.0, 20.91], [-6.63, 6.63, 20.91], [-8.84, 0.0, 20.91], [-6.63, 0.0, 22.47], [-2.21, 0.0, 22.47], [-4.42, 4.42, 24.03], [-6.63, 6.63, 24.03], [-4.42, 0.0, 24.03], [-2.21, 6.63, 24.03], [-4.42, 2.21, 25.59], [-4.42, 6.63, 25.59], [-2.22, 6.62, 27.12], [-4.43, 0.01, 27.13], [-2.2, 2.22, 27.12], [-4.43, 4.41, 27.22], [-6.63, -0.0, 28.68], [-2.21, 8.84, 28.61], [-4.37, 4.41, 30.44], [-6.55, 6.62, 30.39], [-4.43, 0.14, 30.2], [-6.72, 2.21, 30.39], [-4.19, 6.96, 31.62], [-2.22, 5.89, 50.41], [-0.75, 7.36, 50.42], [-0.75, 7.36, 48.31], [-2.22, 5.89, 48.29], [-8.11, 8.83, 46.22], [-0.74, 7.36, 46.2], [-0.74, 7.36, 44.11], [-2.22, 8.83, 44.11], [-2.22, 5.89, 42.01], [-0.74, 7.36, 42.01], [-0.74, 7.36, 39.91], [-8.11, 5.89, 39.91], [-2.22, 5.88, 37.79], [-0.75, 7.36, 37.8], [-0.75, 7.36, 35.67], [-2.23, 5.87, 35.61], [-2.19, 5.9, 33.41], [-0.74, 7.41, 33.57], [-2.22, 8.83, 50.41], [-0.75, 1.47, 50.42], [-0.75, 1.47, 48.31], [-2.22, 8.83, 48.29], [-8.11, 2.94, 46.22], [-0.74, 1.47, 46.2], [-0.74, 1.47, 44.11], [-2.22, 2.94, 44.11], [-2.22, 8.83, 42.01], [-0.74, 1.47, 42.01], [-0.74, 1.47, 39.91], [-8.11, 8.83, 39.91], [-2.22, 8.83, 37.79], [-0.75, 1.48, 37.8], [-0.75, 1.48, 35.69], [-2.22, 8.83, 35.67], [-2.22, 8.83, 33.54], [-0.71, 1.48, 33.52], [-2.22, 2.94, 50.41], [-0.75, 4.41, 50.42], [-0.75, 4.41, 48.31], [-2.22, 2.94, 48.29], [-8.11, 5.89, 46.22], [-0.74, 4.41, 46.2], [-0.74, 4.41, 44.11], [-2.22, 5.89, 44.11], [-2.22, 2.94, 42.01], [-0.74, 4.41, 42.01], [-0.74, 4.41, 39.91], [-8.11, 2.94, 39.91], [-2.22, 2.94, 37.79], [-0.75, 4.41, 37.79], [-0.75, 4.42, 35.66], [-2.21, 2.96, 35.61], [-2.24, 2.92, 33.41], [-0.7, 4.43, 33.33], [-8.11, 5.89, 50.41], [-6.64, 7.36, 50.42], [-6.64, 7.36, 48.31], [-8.11, 5.89, 48.29], [-5.17, 8.83, 46.22], [-6.64, 7.36, 46.2], [-6.64, 7.36, 44.11], [-8.11, 8.83, 44.11], [-8.11, 5.89, 42.01], [-6.64, 7.36, 42.01], [-6.64, 7.36, 39.91], [-5.16, 5.89, 39.91], [-8.12, 5.88, 37.8], [-6.64, 7.36, 37.81], [-6.65, 7.36, 35.73], [-8.13, 5.88, 35.7], [-8.09, 5.95, 33.55], [-6.66, 7.38, 33.72], [-8.11, 8.83, 50.41], [-6.64, 1.47, 50.42], [-6.64, 1.47, 48.31], [-8.11, 8.83, 48.29], [-5.17, 2.94, 46.22], [-6.64, 1.47, 46.2], [-6.64, 1.47, 44.11], [-8.11, 2.94, 44.11], [-8.11, 8.83, 42.01], [-6.64, 1.47, 42.01], [-6.64, 1.47, 39.91], [-5.16, 8.83, 39.91], [-8.12, 8.84, 37.8], [-6.64, 1.47, 37.81], [-6.63, 1.47, 35.73], [-8.13, 0.01, 35.74], [-8.06, 0.0, 33.65], [-6.62, 1.45, 33.72], [-8.11, 2.94, 50.41], [-6.64, 4.41, 50.42], [-6.64, 4.41, 48.31], [-8.11, 2.94, 48.29], [-5.17, 5.89, 46.22], [-6.64, 4.41, 46.2], [-6.64, 4.41, 44.11], [-8.11, 5.89, 44.11], [-8.11, 2.94, 42.01], [-6.64, 4.41, 42.01], [-6.64, 4.41, 39.91], [-5.16, 2.94, 39.91], [-8.12, 2.95, 37.8], [-6.64, 4.41, 37.8], [-6.64, 4.41, 35.7], [-8.13, 2.96, 35.7], [-8.01, 2.96, 33.63], [-6.64, 4.41, 33.63], [-5.17, 5.89, 50.41], [-3.69, 7.36, 50.42], [-3.69, 7.36, 48.31], [-5.17, 5.89, 48.29], [-2.22, 8.83, 46.22], [-3.69, 7.36, 46.2], [-3.69, 7.36, 44.11], [-5.16, 8.83, 44.11], [-5.16, 5.89, 42.01], [-3.69, 7.36, 42.01], [-3.69, 7.36, 39.91], [-2.22, 5.89, 39.91], [-5.16, 5.88, 37.8], [-3.68, 7.35, 37.8], [-3.69, 7.35, 35.69], [-5.14, 5.87, 35.7], [-5.26, 5.87, 33.62], [-3.73, 7.35, 33.52], [-5.17, 8.83, 50.41], [-3.69, 1.47, 50.42], [-3.69, 1.47, 48.31], [-5.17, 8.83, 48.29], [-2.22, 2.94, 46.22], [-3.69, 1.47, 46.2], [-3.69, 1.47, 44.11], [-5.16, 2.94, 44.11], [-5.16, 8.83, 42.01], [-3.69, 1.47, 42.01], [-3.69, 1.47, 39.91], [-2.22, 8.83, 39.91], [-5.15, 8.83, 37.8], [-3.68, 1.47, 37.8], [-3.68, 1.47, 35.67], [-5.14, 8.82, 35.74], [-5.21, 8.83, 33.65], [-3.7, 1.42, 33.57], [-5.17, 2.94, 50.41], [-3.69, 4.41, 50.42], [-3.69, 4.41, 48.31], [-5.17, 2.94, 48.29], [-2.22, 5.89, 46.22], [-3.69, 4.41, 46.2], [-3.69, 4.41, 44.11], [-5.16, 5.89, 44.11], [-5.16, 2.94, 42.01], [-3.69, 4.41, 42.01], [-3.69, 4.41, 39.91], [-2.22, 2.94, 39.91], [-5.15, 2.94, 37.8], [-3.68, 4.41, 37.79], [-3.68, 4.41, 35.66], [-5.14, 2.95, 35.7], [-5.19, 2.88, 33.55], [-3.74, 4.39, 33.33]], "largest_force_eV_per_A": 0.02}, "notes_on_the_results": {"warnings": ["ErNiSb's bare levels, and so the dipole, are those of its partly filled plane, and may be far from a real surface's. So may the line-up, where the crystals hardly bond."]}, "run_times": ["structure search with the learned potential PET-MAD and D3 (258 atoms): 283 s on 16 vCPUs (AMD EPYC).", "r²SCAN+rVV10 potentials and edges of a bulk crystal in our DFT code, 2 runs (2 to 3 atoms): 5 to 6 s each on 16 vCPUs (AMD EPYC, Intel Xeon).", "HSE06 band edges of a bulk crystal in our DFT code (3 atoms): 26 s on 16 vCPUs (AMD EPYC).", "HSE06 band edges of a bulk crystal in our DFT code (2 atoms): 4 s on 16 vCPUs (AMD EPYC).", "r²SCAN+rVV10 relaxation of a slab in our DFT code, 3 runs (96 to 258 atoms): 99 to 1,211 s each on 16 vCPUs (AMD EPYC).", "r²SCAN+rVV10 single point of a slab in our DFT code (258 atoms): 423 s on 60 vCPUs (Intel Xeon).", "r²SCAN+rVV10 single point of a slab in our DFT code, 2 runs (96 to 162 atoms): 92 to 270 s each on 16 vCPUs (AMD EPYC, Intel Xeon)."]}